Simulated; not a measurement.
{"series": "Clusters of 4 atoms on bare GaN(10-10)", "what_changes": "the metal", "about": "These values are gathered from the members' own records, and the series may have further members that aren't given here. A pair of members is compared in the methods that have both. The methods disagree on it if two put it in opposite orders, each by more than any stated margin, and it's otherwise too close to tell if one is within that margin. Signs are counted likewise. A percentage is null where the mean size is within the margin. Agreement between methods doesn't show that they're right.", "quantities": [{"quantity": "heaped less flat, for the whole cluster (positive if flat is lower), in eV", "methods_and_checks": ["Slab DFT in our DFT code, on the lowest flat and heaped clusters that a search with learned potentials and DFT found. Each semilocal method relaxed those, and any hybrid's or VASP's values are single points. A positive binding is a gain. One that breaks or much stretches a bond of the slab counts as reacted, and is used only where no other was found, or where most clusters react. A cluster is heaped if an atom sits on top of others, or stands over 1.2 Å above one and clearly further from the slab, so an upright one counts. Any other is called flat, and can be tilted, puckered or even three-dimensional. Either may be a saddle. This method missed our own marks against measurements. In r²SCAN+rVV10, dimers' binding on metals had a median error of 47% (0.09 eV; always guessing the measured median gives 34%), too strong in 6 of 14, with the right sign in 10 of 11 changes over 0.1 eV. Lone atoms' binding, nearly all on metals, had a median error of 26% (0.53 eV; always guessing the measured median gives 15%), too strong in 21 of 26, with the right sign in 48 of 62 changes over 0.1 eV. Whether the flat cluster of six is the lower gave the observed wetting in 50 of 59 pairs, and wrongly said 'wets' in 9 and 'does not wet' in 0, while guessing that metals alone are wetted gets 50. No nitride, silica or passivated face was among these. The search can miss a form's lowest cluster, and the slab, its mesh or a sheet's cell can be too small. A search of twice the effort from another seed, on 25 random pairs whose surface mostly stays intact, ended over 0.1 eV lower for 8 of 129 structures and as much higher for 1 (by at most 1.2 eV, or 11% of that one's binding against free atoms). It found 6 forms that the first hadn't, and missed 3. With a denser mesh (and a metal one layer thicker) or a wider sheet, the binding per atom of 12 clusters of four against free atoms moved by at most 0.09 eV (2%). Heaped less flat moved by at most 0.11 eV (10% of its mean size), but for one case whose new search missed the lowest heap, by 2.0 eV."], "members": [{"member": "Ag", "r²SCAN+rVV10": 0.52, "PBEsol": 0.39, "rev-vdW-DF2": 0.31, "HSE06+D3(BJ)": 0.43}, {"member": "Al", "note": "Its own record lists doubts.", "r²SCAN+rVV10": 1.94, "PBEsol": 1.76, "rev-vdW-DF2": 1.92, "HSE06+D3(BJ)": 1.97}, {"member": "Au", "note": "Its own record lists doubts.", "r²SCAN+rVV10": 0.03, "PBEsol": -0.07, "rev-vdW-DF2": -0.08, "HSE06+D3(BJ)": 0.01}, {"member": "Bi", "r²SCAN+rVV10": 0.97, "PBEsol": 0.82, "rev-vdW-DF2": 0.97, "HSE06+D3(BJ)": 1.16}, {"member": "Co", "note": "Its flat form's atoms differ in height by 0.9 Å, so that form isn't a level layer. In PBEsol and rev-vdW-DF2 its lone adatom is another, from a wider search. Its own record lists doubts.", "r²SCAN+rVV10": 0.46, "PBEsol": 0.43, "rev-vdW-DF2": 0.35, "HSE06+D3(BJ)": 0.64}, {"member": "Cu", "note": "Its flat form's atoms differ in height by 0.9 Å, so that form isn't a level layer.", "r²SCAN+rVV10": 0.64, "PBEsol": 0.56, "rev-vdW-DF2": 0.4, "HSE06+D3(BJ)": 0.56}, {"member": "Fe", "note": "Its flat form's atoms differ in height by 0.9 Å, so that form isn't a level layer. A reacted structure lies 0.5 eV lower in r²SCAN+rVV10. Its own record lists doubts.", "r²SCAN+rVV10": 0.51, "PBEsol": 0.13, "rev-vdW-DF2": 0.07, "HSE06+D3(BJ)": 0.92}, {"member": "In", "note": "Its own record lists doubts.", "r²SCAN+rVV10": 1.17, "PBEsol": 1.03, "rev-vdW-DF2": 1.03, "HSE06+D3(BJ)": 1.18}, {"member": "Ir", "note": "Its flat form's atoms differ in height by 0.9 Å, so that form isn't a level layer. Its own record lists doubts.", "r²SCAN+rVV10": 0.53, "PBEsol": 0.28, "rev-vdW-DF2": 0.42, "HSE06+D3(BJ)": 0.53}, {"member": "Mg", "note": "Its own record lists doubts.", "r²SCAN+rVV10": 0.29, "PBEsol": 0.21, "rev-vdW-DF2": 0.35, "HSE06+D3(BJ)": 0.19}, {"member": "Mo", "note": "A reacted structure lies 1.3 eV lower in r²SCAN+rVV10. Its own record lists doubts.", "r²SCAN+rVV10": 0.73, "PBEsol": 0.54, "rev-vdW-DF2": 0.6, "HSE06+D3(BJ)": 0.63}, {"member": "Nb", "note": "Its flat form's atoms differ in height by 1.1 Å, so that form isn't a level layer. Its own record lists doubts.", "r²SCAN+rVV10": 1.55, "PBEsol": 1.36, "rev-vdW-DF2": 1.46, "HSE06+D3(BJ)": 1.58}, {"member": "Ni", "note": "Its own record lists doubts.", "r²SCAN+rVV10": 0.7, "PBEsol": 0.41, "rev-vdW-DF2": 0.38, "HSE06+D3(BJ)": 1.19}, {"member": "Pd", "note": "Its own record lists doubts.", "r²SCAN+rVV10": 0.21, "PBEsol": 0.08, "rev-vdW-DF2": 0.25, "HSE06+D3(BJ)": 0.36}, {"member": "Pt", "note": "Its own record lists doubts.", "r²SCAN+rVV10": 0.16, "PBEsol": 0.3, "rev-vdW-DF2": 0.36, "HSE06+D3(BJ)": 0.12}, {"member": "Re", "note": "Its own record lists doubts.", "r²SCAN+rVV10": 0.79, "PBEsol": 0.44, "rev-vdW-DF2": 0.36, "HSE06+D3(BJ)": 0.54}, {"member": "Rh", "note": "Its own record lists doubts.", "r²SCAN+rVV10": 0.2, "PBEsol": 0.51, "rev-vdW-DF2": 0.66, "HSE06+D3(BJ)": 0.13}, {"member": "Ru", "note": "Its own record lists doubts.", "r²SCAN+rVV10": 0.4, "PBEsol": 0.91, "rev-vdW-DF2": 0.85, "HSE06+D3(BJ)": -0.2}, {"member": "Sb", "r²SCAN+rVV10": 0.9, "PBEsol": 0.79, "rev-vdW-DF2": 0.98, "HSE06+D3(BJ)": 1.1}, {"member": "Sn", "note": "Its own record lists doubts.", "r²SCAN+rVV10": 1.43, "PBEsol": 1.2, "rev-vdW-DF2": 1.46, "HSE06+D3(BJ)": 1.41}, {"member": "Ta", "note": "Its flat form's atoms differ in height by 1.1 Å, so that form isn't a level layer. A reacted structure lies 1.9 eV lower in r²SCAN+rVV10. Its own record lists doubts.", "r²SCAN+rVV10": 2.05, "PBEsol": 1.71, "rev-vdW-DF2": 1.82, "HSE06+D3(BJ)": 2.16}, {"member": "Ti", "note": "Its flat form's atoms differ in height by 1.1 Å, so that form isn't a level layer. A reacted structure lies 3.7 eV lower in r²SCAN+rVV10. Its own record lists doubts.", "r²SCAN+rVV10": 2.63, "PBEsol": 2.08, "rev-vdW-DF2": 2.13, "HSE06+D3(BJ)": 2.94}, {"member": "W", "note": "Its flat form's atoms differ in height by 1.0 Å, so that form isn't a level layer. A reacted structure lies 1.8 eV lower in r²SCAN+rVV10. Its own record lists doubts.", "r²SCAN+rVV10": 0.95, "PBEsol": 0.53, "rev-vdW-DF2": 0.55, "HSE06+D3(BJ)": 1.02}, {"member": "Zn", "r²SCAN+rVV10": 0.9, "PBEsol": 0.77, "rev-vdW-DF2": 0.59, "HSE06+D3(BJ)": 0.93}], "agreement": {"margin": 0.05, "all methods": {"on_each_member's_sign": {"agree": 22, "disagree": 1, "too_close_to_tell": 1}, "on_each_pair's_order": {"agree": 186, "disagree": 57, "too_close_to_tell": 33}}, "PBEsol against r²SCAN+rVV10": {"on_each_member's_sign": {"agree": 23, "disagree": 0, "too_close_to_tell": 1}, "on_each_pair's_order": {"agree": 221, "disagree": 26, "too_close_to_tell": 29}, "mean_difference": -0.145, "mean_absolute_difference_as_percent_of_the_mean_size": 26.2, "mean_absolute_difference_in_changes_between_members_as_percent_of_their_mean_size": 33.1}, "rev-vdW-DF2 against r²SCAN+rVV10": {"on_each_member's_sign": {"agree": 23, "disagree": 0, "too_close_to_tell": 1}, "on_each_pair's_order": {"agree": 211, "disagree": 27, "too_close_to_tell": 38}, "mean_difference": -0.103, "mean_absolute_difference_as_percent_of_the_mean_size": 24.7, "mean_absolute_difference_in_changes_between_members_as_percent_of_their_mean_size": 39.5}, "HSE06+D3(BJ) against r²SCAN+rVV10": {"on_each_member's_sign": {"agree": 22, "disagree": 1, "too_close_to_tell": 1}, "on_each_pair's_order": {"agree": 238, "disagree": 18, "too_close_to_tell": 20}, "mean_difference": 0.035, "mean_absolute_difference_as_percent_of_the_mean_size": 17.3, "mean_absolute_difference_in_changes_between_members_as_percent_of_their_mean_size": 32.6}}}, {"quantity": "binding per atom, against lone adatoms, in eV", "methods_and_checks": ["Slab DFT in our DFT code, on the lowest flat and heaped clusters that a search with learned potentials and DFT found. Each semilocal method relaxed those, and any hybrid's or VASP's values are single points. A positive binding is a gain. One that breaks or much stretches a bond of the slab counts as reacted, and is used only where no other was found, or where most clusters react. A cluster is heaped if an atom sits on top of others, or stands over 1.2 Å above one and clearly further from the slab, so an upright one counts. Any other is called flat, and can be tilted, puckered or even three-dimensional. Either may be a saddle. This method missed our own marks against measurements. In r²SCAN+rVV10, dimers' binding on metals had a median error of 47% (0.09 eV; always guessing the measured median gives 34%), too strong in 6 of 14, with the right sign in 10 of 11 changes over 0.1 eV. Lone atoms' binding, nearly all on metals, had a median error of 26% (0.53 eV; always guessing the measured median gives 15%), too strong in 21 of 26, with the right sign in 48 of 62 changes over 0.1 eV. Whether the flat cluster of six is the lower gave the observed wetting in 50 of 59 pairs, and wrongly said 'wets' in 9 and 'does not wet' in 0, while guessing that metals alone are wetted gets 50. No nitride, silica or passivated face was among these. The search can miss a form's lowest cluster, and the slab, its mesh or a sheet's cell can be too small. A search of twice the effort from another seed, on 25 random pairs whose surface mostly stays intact, ended over 0.1 eV lower for 8 of 129 structures and as much higher for 1 (by at most 1.2 eV, or 11% of that one's binding against free atoms). It found 6 forms that the first hadn't, and missed 3. With a denser mesh (and a metal one layer thicker) or a wider sheet, the binding per atom of 12 clusters of four against free atoms moved by at most 0.09 eV (2%). Heaped less flat moved by at most 0.11 eV (10% of its mean size), but for one case whose new search missed the lowest heap, by 2.0 eV."], "members": [{"member": "Ag", "r²SCAN+rVV10": 0.65, "PBEsol": 0.72, "rev-vdW-DF2": 0.61, "HSE06+D3(BJ)": 0.66}, {"member": "Al", "note": "Its own record lists doubts.", "r²SCAN+rVV10": 0.59, "PBEsol": 0.68, "rev-vdW-DF2": 0.54, "HSE06+D3(BJ)": 0.63}, {"member": "Au", "note": "Its own record lists doubts.", "r²SCAN+rVV10": 0.74, "PBEsol": 0.86, "rev-vdW-DF2": 0.75, "HSE06+D3(BJ)": 0.76}, {"member": "Bi", "r²SCAN+rVV10": 0.85, "PBEsol": 1.0, "rev-vdW-DF2": 0.92, "HSE06+D3(BJ)": 0.95}, {"member": "Co", "note": "Its flat form's atoms differ in height by 0.9 Å, so that form isn't a level layer. In PBEsol and rev-vdW-DF2 its lone adatom is another, from a wider search. Its own record lists doubts.", "r²SCAN+rVV10": 0.63, "PBEsol": 0.93, "rev-vdW-DF2": 0.87, "HSE06+D3(BJ)": 0.33}, {"member": "Cu", "note": "Its flat form's atoms differ in height by 0.9 Å, so that form isn't a level layer.", "r²SCAN+rVV10": 0.6, "PBEsol": 0.69, "rev-vdW-DF2": 0.56, "HSE06+D3(BJ)": 0.58}, {"member": "Fe", "note": "Its flat form's atoms differ in height by 0.9 Å, so that form isn't a level layer. A reacted structure lies 0.5 eV lower in r²SCAN+rVV10. Its own record lists doubts.", "r²SCAN+rVV10": 0.58, "PBEsol": 1.13, "rev-vdW-DF2": 0.89, "HSE06+D3(BJ)": 0.26}, {"member": "In", "note": "Its own record lists doubts.", "r²SCAN+rVV10": 0.36, "PBEsol": 0.46, "rev-vdW-DF2": 0.31, "HSE06+D3(BJ)": 0.37}, {"member": "Ir", "note": "Its flat form's atoms differ in height by 0.9 Å, so that form isn't a level layer. Its own record lists doubts.", "r²SCAN+rVV10": 1.48, "PBEsol": 1.68, "rev-vdW-DF2": 1.5, "HSE06+D3(BJ)": 1.34}, {"member": "Mg", "note": "Its own record lists doubts.", "r²SCAN+rVV10": 0.06, "PBEsol": 0.07, "rev-vdW-DF2": -0.02, "HSE06+D3(BJ)": 0.08}, {"member": "Mn", "note": "Its flat form's atoms differ in height by 0.8 Å, so that form isn't a level layer. Its own record lists doubts.", "r²SCAN+rVV10": 0.25, "PBEsol": 0.55, "rev-vdW-DF2": 0.38, "HSE06+D3(BJ)": 0.18}, {"member": "Mo", "note": "A reacted structure lies 1.3 eV lower in r²SCAN+rVV10. Its own record lists doubts.", "r²SCAN+rVV10": 1.21, "PBEsol": 1.51, "rev-vdW-DF2": 1.33, "HSE06+D3(BJ)": 1.22}, {"member": "Nb", "note": "Its flat form's atoms differ in height by 1.1 Å, so that form isn't a level layer. Its own record lists doubts.", "r²SCAN+rVV10": 0.5, "PBEsol": 0.58, "rev-vdW-DF2": 0.38, "HSE06+D3(BJ)": 0.58}, {"member": "Ni", "note": "Its own record lists doubts.", "r²SCAN+rVV10": 0.83, "PBEsol": 0.83, "rev-vdW-DF2": 0.66, "HSE06+D3(BJ)": 0.54}, {"member": "Pd", "note": "Its own record lists doubts.", "r²SCAN+rVV10": 0.43, "PBEsol": 0.44, "rev-vdW-DF2": 0.35, "HSE06+D3(BJ)": 0.32}, {"member": "Pt", "note": "Its own record lists doubts.", "r²SCAN+rVV10": 0.71, "PBEsol": 0.81, "rev-vdW-DF2": 0.67, "HSE06+D3(BJ)": 0.59}, {"member": "Re", "note": "Its own record lists doubts.", "r²SCAN+rVV10": 1.8, "PBEsol": 1.76, "rev-vdW-DF2": 1.61, "HSE06+D3(BJ)": 1.7}, {"member": "Rh", "note": "Its own record lists doubts.", "r²SCAN+rVV10": 0.88, "PBEsol": 1.01, "rev-vdW-DF2": 0.99, "HSE06+D3(BJ)": 0.66}, {"member": "Ru", "note": "Its own record lists doubts.", "r²SCAN+rVV10": 1.38, "PBEsol": 1.65, "rev-vdW-DF2": 1.6, "HSE06+D3(BJ)": 1.08}, {"member": "Sb", "r²SCAN+rVV10": 0.94, "PBEsol": 1.08, "rev-vdW-DF2": 0.99, "HSE06+D3(BJ)": 1.03}, {"member": "Sn", "note": "Its own record lists doubts.", "r²SCAN+rVV10": 0.73, "PBEsol": 0.75, "rev-vdW-DF2": 0.62, "HSE06+D3(BJ)": 0.67}, {"member": "Ta", "note": "Its flat form's atoms differ in height by 1.1 Å, so that form isn't a level layer. A reacted structure lies 1.9 eV lower in r²SCAN+rVV10. Its own record lists doubts.", "r²SCAN+rVV10": 0.37, "PBEsol": 0.46, "rev-vdW-DF2": 0.26, "HSE06+D3(BJ)": 0.47}, {"member": "Ti", "note": "Its flat form's atoms differ in height by 1.1 Å, so that form isn't a level layer. A reacted structure lies 3.7 eV lower in r²SCAN+rVV10. Its own record lists doubts.", "r²SCAN+rVV10": 0.0, "PBEsol": 0.15, "rev-vdW-DF2": 0.0, "HSE06+D3(BJ)": 0.06}, {"member": "W", "note": "Its flat form's atoms differ in height by 1.0 Å, so that form isn't a level layer. A reacted structure lies 1.8 eV lower in r²SCAN+rVV10. Its own record lists doubts.", "r²SCAN+rVV10": 1.3, "PBEsol": 1.32, "rev-vdW-DF2": 1.09, "HSE06+D3(BJ)": 1.35}, {"member": "Zn", "r²SCAN+rVV10": 0.15, "PBEsol": 0.17, "rev-vdW-DF2": 0.07, "HSE06+D3(BJ)": 0.12}], "agreement": {"margin": 0.04, "all methods": {"on_each_member's_sign": {"agree": 23, "disagree": 0, "too_close_to_tell": 2}, "on_each_pair's_order": {"agree": 230, "disagree": 44, "too_close_to_tell": 26}}, "PBEsol against r²SCAN+rVV10": {"on_each_member's_sign": {"agree": 24, "disagree": 0, "too_close_to_tell": 1}, "on_each_pair's_order": {"agree": 260, "disagree": 18, "too_close_to_tell": 22}, "mean_difference": 0.131, "mean_absolute_difference_as_percent_of_the_mean_size": 18.6, "mean_absolute_difference_in_changes_between_members_as_percent_of_their_mean_size": 27.3}, "rev-vdW-DF2 against r²SCAN+rVV10": {"on_each_member's_sign": {"agree": 23, "disagree": 0, "too_close_to_tell": 2}, "on_each_pair's_order": {"agree": 262, "disagree": 14, "too_close_to_tell": 24}, "mean_difference": -0.0036, "mean_absolute_difference_as_percent_of_the_mean_size": 14.7, "mean_absolute_difference_in_changes_between_members_as_percent_of_their_mean_size": 29.9}, "HSE06+D3(BJ) against r²SCAN+rVV10": {"on_each_member's_sign": {"agree": 24, "disagree": 0, "too_close_to_tell": 1}, "on_each_pair's_order": {"agree": 254, "disagree": 17, "too_close_to_tell": 29}, "mean_difference": -0.0596, "mean_absolute_difference_as_percent_of_the_mean_size": 14.8, "mean_absolute_difference_in_changes_between_members_as_percent_of_their_mean_size": 29.9}}}, {"quantity": "energy per atom over the bulk metal, in eV", "methods_and_checks": ["Slab DFT in our DFT code, on the lowest flat and heaped clusters that a search with learned potentials and DFT found. Each semilocal method relaxed those, and any hybrid's or VASP's values are single points. A positive binding is a gain. One that breaks or much stretches a bond of the slab counts as reacted, and is used only where no other was found, or where most clusters react. A cluster is heaped if an atom sits on top of others, or stands over 1.2 Å above one and clearly further from the slab, so an upright one counts. Any other is called flat, and can be tilted, puckered or even three-dimensional. Either may be a saddle. This method missed our own marks against measurements. In r²SCAN+rVV10, dimers' binding on metals had a median error of 47% (0.09 eV; always guessing the measured median gives 34%), too strong in 6 of 14, with the right sign in 10 of 11 changes over 0.1 eV. Lone atoms' binding, nearly all on metals, had a median error of 26% (0.53 eV; always guessing the measured median gives 15%), too strong in 21 of 26, with the right sign in 48 of 62 changes over 0.1 eV. Whether the flat cluster of six is the lower gave the observed wetting in 50 of 59 pairs, and wrongly said 'wets' in 9 and 'does not wet' in 0, while guessing that metals alone are wetted gets 50. No nitride, silica or passivated face was among these. The search can miss a form's lowest cluster, and the slab, its mesh or a sheet's cell can be too small. A search of twice the effort from another seed, on 25 random pairs whose surface mostly stays intact, ended over 0.1 eV lower for 8 of 129 structures and as much higher for 1 (by at most 1.2 eV, or 11% of that one's binding against free atoms). It found 6 forms that the first hadn't, and missed 3. With a denser mesh (and a metal one layer thicker) or a wider sheet, the binding per atom of 12 clusters of four against free atoms moved by at most 0.09 eV (2%). Heaped less flat moved by at most 0.11 eV (10% of its mean size), but for one case whose new search missed the lowest heap, by 2.0 eV."], "members": [{"member": "Ag", "r²SCAN+rVV10": 0.83, "PBEsol": 0.82, "rev-vdW-DF2": 0.7}, {"member": "Al", "note": "Its own record lists doubts.", "r²SCAN+rVV10": 0.06, "PBEsol": 0.17, "rev-vdW-DF2": -0.09}, {"member": "Au", "note": "Its own record lists doubts.", "r²SCAN+rVV10": 0.79, "PBEsol": 0.76, "rev-vdW-DF2": 0.62}, {"member": "Co", "note": "Its flat form's atoms differ in height by 0.9 Å, so that form isn't a level layer. In PBEsol and rev-vdW-DF2 its lone adatom is another, from a wider search. Its own record lists doubts.", "r²SCAN+rVV10": 1.46, "PBEsol": 1.71, "rev-vdW-DF2": 1.54}, {"member": "Cu", "note": "Its flat form's atoms differ in height by 0.9 Å, so that form isn't a level layer.", "r²SCAN+rVV10": 1.0, "PBEsol": 1.0, "rev-vdW-DF2": 0.84}, {"member": "Fe", "note": "Its flat form's atoms differ in height by 0.9 Å, so that form isn't a level layer. A reacted structure lies 0.5 eV lower in r²SCAN+rVV10. Its own record lists doubts.", "r²SCAN+rVV10": 1.43, "PBEsol": 1.68, "rev-vdW-DF2": 1.49}, {"member": "Ir", "note": "Its flat form's atoms differ in height by 0.9 Å, so that form isn't a level layer. Its own record lists doubts.", "r²SCAN+rVV10": 2.32, "PBEsol": 2.49, "rev-vdW-DF2": 2.25}, {"member": "Mg", "note": "Its own record lists doubts.", "r²SCAN+rVV10": -0.08, "PBEsol": -0.01, "rev-vdW-DF2": -0.23}, {"member": "Mo", "note": "A reacted structure lies 1.3 eV lower in r²SCAN+rVV10. Its own record lists doubts.", "r²SCAN+rVV10": 2.17, "PBEsol": 2.27, "rev-vdW-DF2": 2.09}, {"member": "Nb", "note": "Its flat form's atoms differ in height by 1.1 Å, so that form isn't a level layer. Its own record lists doubts.", "r²SCAN+rVV10": 1.51, "PBEsol": 1.68, "rev-vdW-DF2": 1.49}, {"member": "Ni", "note": "Its own record lists doubts.", "r²SCAN+rVV10": 1.23, "PBEsol": 1.36, "rev-vdW-DF2": 1.19}, {"member": "Pd", "note": "Its own record lists doubts.", "r²SCAN+rVV10": 1.06, "PBEsol": 1.13, "rev-vdW-DF2": 0.96}, {"member": "Pt", "note": "Its own record lists doubts.", "r²SCAN+rVV10": 1.32, "PBEsol": 1.37, "rev-vdW-DF2": 1.2}, {"member": "Re", "note": "Its own record lists doubts.", "r²SCAN+rVV10": 2.89, "PBEsol": 3.02, "rev-vdW-DF2": 2.79}, {"member": "Rh", "note": "Its own record lists doubts.", "r²SCAN+rVV10": 1.77, "PBEsol": 1.9, "rev-vdW-DF2": 1.69}, {"member": "Ru", "note": "Its own record lists doubts.", "r²SCAN+rVV10": 2.31, "PBEsol": 2.46, "rev-vdW-DF2": 2.25}, {"member": "Ta", "note": "Its flat form's atoms differ in height by 1.1 Å, so that form isn't a level layer. A reacted structure lies 1.9 eV lower in r²SCAN+rVV10. Its own record lists doubts.", "r²SCAN+rVV10": 1.82, "PBEsol": 1.93, "rev-vdW-DF2": 1.72}, {"member": "Ti", "note": "Its flat form's atoms differ in height by 1.1 Å, so that form isn't a level layer. A reacted structure lies 3.7 eV lower in r²SCAN+rVV10. Its own record lists doubts.", "r²SCAN+rVV10": 0.49, "PBEsol": 0.71, "rev-vdW-DF2": 0.53}, {"member": "W", "note": "Its flat form's atoms differ in height by 1.0 Å, so that form isn't a level layer. A reacted structure lies 1.8 eV lower in r²SCAN+rVV10. Its own record lists doubts.", "r²SCAN+rVV10": 2.86, "PBEsol": 2.9, "rev-vdW-DF2": 2.68}, {"member": "Zn", "r²SCAN+rVV10": 0.34, "PBEsol": 0.39, "rev-vdW-DF2": 0.19}], "agreement": {"margin": 0.04, "all methods": {"on_each_member's_sign": {"agree": 18, "disagree": 1, "too_close_to_tell": 1}, "on_each_pair's_order": {"agree": 182, "disagree": 1, "too_close_to_tell": 7}}, "PBEsol against r²SCAN+rVV10": {"on_each_member's_sign": {"agree": 19, "disagree": 0, "too_close_to_tell": 1}, "on_each_pair's_order": {"agree": 182, "disagree": 0, "too_close_to_tell": 8}, "mean_difference": 0.108, "mean_absolute_difference_as_percent_of_the_mean_size": 8.1, "mean_absolute_difference_in_changes_between_members_as_percent_of_their_mean_size": 9.4}, "rev-vdW-DF2 against r²SCAN+rVV10": {"on_each_member's_sign": {"agree": 19, "disagree": 1}, "on_each_pair's_order": {"agree": 182, "disagree": 1, "too_close_to_tell": 7}, "mean_difference": -0.084, "mean_absolute_difference_as_percent_of_the_mean_size": 7.4, "mean_absolute_difference_in_changes_between_members_as_percent_of_their_mean_size": 8.6}}}]}